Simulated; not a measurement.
{"formula": "Fr2GeSe4", "space_group": "C2/m", "property": "relaxed structure and formation energy", "method": {"name": "r²SCAN+rVV10", "program": "dft", "known_error": "On compounds with a large volume per atom in our tests, it missed measured formation enthalpies by 0.06 eV per atom and volumes by 1.7% on average."}, "notes": ["A learned potential took the relaxation's first steps, and DFT finished it. No distortion of lower symmetry was looked for, except any that an order of spins or orbitals brings, so the crystal may be unstable against one.", "The values with spin–orbit coupling rest on a further run, with no atom moved. All the others leave it out.", "The hull is built from a list of measured and predicted phases of these elements, in the same method. Most of those were relaxed by a learned potential and then loosely by DFT, which in a few left the potential's cell as it was.", "A label such as Fr1 counts that element's sites, in the structure's order.", "Nearly all the compounds of Fr from which the hull is built are copies of like elements' compounds, so a missing competing phase is likelier than usual.", "Francium has no stable isotope, so this crystal is radioactive.", "The gap in r²SCAN+rVV10 is typically 20 to 30% too narrow, by our tests."], "structure": {"cell": {"a": 15.463, "b": 7.699, "c": 10.223, "beta": 121.67}, "sites": [["Fr", "4i", 0.0886, 0, 0.3558], ["Fr", "4i", 0.3402, 0, 0.2191], ["Ge", "4i", 0.343, 0, 0.8006], ["Se", "4i", 0.1852, 0, 0.7732], ["Se", "4i", 0.3734, 0, 0.6047], ["Se", "8j", 0.0852, 0.2512, 0.0307]], "relaxed_in": "r²SCAN+rVV10", "before_relaxation": {"source": "a guess, made by putting other elements into another crystal's structure, with its cell estimated from like compounds, by learned potentials and a fit to DFT's volumes", "space_group": "C2/m", "cell": {"a": 15.653, "b": 7.838, "c": 10.41, "beta": 121.74}, "sites": [["Fr", "4i", 0.091, 0, 0.3556], ["Fr", "4i", 0.3387, 0, 0.2097], ["Ge", "4i", 0.3425, 0, 0.7956], ["Se", "4i", 0.1831, 0, 0.765], ["Se", "4i", 0.3746, 0, 0.6023], ["Se", "8j", 0.0867, 0.2515, 0.0354]]}}, "values": {"formation_energy_eV_per_atom": -0.902, "energy_above_hull_meV_per_atom": 0, "band_gap_eV": 1.98, "gap_is_direct": false, "least_direct_gap_eV": 2.07, "density_g_per_cm3": 5.35, "volume_Å3_per_atom": 36.99, "magnetic_order": "none", "formation_energy_with_spin_orbit_eV_per_atom": -0.904, "band_gap_with_spin_orbit_eV": 1.93, "least_direct_gap_with_spin_orbit_eV": 2.05, "dimensions_of_bonding": 3, "is_polar": false, "nearest_neighbours_Å": {"Ge–Se": 2.29, "Se–Se": 2.37, "Fr–Se": 3.7}, "neighbours": {"Fr1": "9 Se at 3.71 to 3.93 Å", "Fr2": "9 Se at 3.70 to 3.88 Å", "Ge": "4 Se (1 at 2.29, 1 at 2.30 and 2 at 2.42 Å) [GeSe₄ tetrahedron, angles 98 to 126°]", "Se1": "1 Ge at 2.30 Å and 5 Fr (2 at 3.71, 2 at 3.87 and 1 at 3.88 Å)", "Se2": "1 Ge at 2.29 Å and 5 Fr at 3.70 to 3.88 Å", "Se3": "1 Se at 2.37 Å, 1 Ge at 2.42 Å (Se–Se–Ge 103°) and 4 Fr (2 at 3.82, 1 at 3.88 and 1 at 3.93 Å)"}, "lowest_mixture_of_other_formulas": [{"formula": "Fr2GeSe3", "space_group": "C2/m", "share_of_atoms": 0.612, "formation_energy_eV_per_atom": -1.026, "structure_is_by_analogy": true}, {"formula": "FrSe4", "space_group": "Pbcm", "share_of_atoms": 0.204, "formation_energy_eV_per_atom": -0.508, "structure_is_by_analogy": true}, {"formula": "Fr2Ge2Se5", "space_group": "C2/c", "share_of_atoms": 0.184, "formation_energy_eV_per_atom": -0.815, "structure_is_by_analogy": true}], "energy_above_that_mixture_meV_per_atom": -21}, "notes_on_the_results": {"notes": ["The formation energy is relative to bcc Fr (a calculated form, as the solid has never been made), diamond Ge and trigonal Se.", "Another structure of this formula, one built by analogy with a form of K₂GeSe₄, in space group P2_1/c, lies 10 meV per atom above the crystal.", "The relaxed crystal is itself among the listed phases, one built by analogy with a form of Cs₂GeSe₄.", "No moments survive from a start with parallel spins.", "The band gap is indirect, from the zone-boundary point k = (1, 0, 0) to a point near k = (0.39, 0, −0.05). The least direct gap lies at the zone-boundary point k = (1, 0, −0.5). Here k is in the reciprocal axes of the conventional cell."]}, "run_times": {"relaxation_and_ground_state": ["The learned potential PET-MAD, first guess at the structure, which DFT may not use (14 atoms): 18 s on 4 vCPUs (AMD EPYC).", "r²SCAN+rVV10 single point (14 atoms, 24 k-points, spin-polarised): 50 s on 16 vCPUs (Intel Xeon).", "r²SCAN+rVV10 single point (14 atoms, 16 k-points): 52 s on 4 vCPUs (Intel Xeon).", "r²SCAN+rVV10 relaxation, 2 runs (14 atoms): 69 s (100 k-points, 2 steps) and 2.7 min (24 k-points, 8 steps) on 16 vCPUs (Intel Xeon).", "r²SCAN+rVV10 single point with band energies, 3 runs (14 atoms, 24 k-points): from 26 s (bands at 41 k-points) to 39 s (bands at 60 k-points) on 16 vCPUs (Intel Xeon), summing to 1.7 min.", "r²SCAN+rVV10 single point with band energies (14 atoms, 24 k-points, bands at 10 k-points): 59 s on 4 vCPUs (Intel Xeon).", "r²SCAN+rVV10+SOC single point with band energies (14 atoms, 16 k-points, bands at 10 k-points): 2.2 min on 16 vCPUs (Intel Xeon).", "Together these used 2.4 vCPU-hours."]}}